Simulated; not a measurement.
{"property": "nucleation of a metal on a surface: a small cluster, flat against heaped", "metal": "Ir", "atoms": 4, "substrate": "Cu(111)", "series": ["Ir clusters on Cu(111), by the number of atoms", "Clusters of 4 atoms on Cu(111), by the metal", "Clusters of 4 Ir atoms, by the substrate"], "slab": "The slab was cut from the bulk crystal, and its lowest 32 atoms are held. Its cell has 64 atoms.", "method": "Plane-wave PAW DFT, with a dipole correction, a 3×3 k-mesh and 0.15 eV of Gaussian smearing, from which the energies are extrapolated to none. r²SCAN+rVV10 (cutoff 570 eV) chose the structures. RPBE (420 eV) and PBEsol (420 eV) relaxed those again wherever they give a value, with no wider search. Each of these has its own lattice constant. In the DFT code each final energy had a search for lower electronic states with collinear spins, which doesn't try every magnetic order. There is no spin–orbit, zero-point or thermal term, and no vibrations were calculated. The free atom is in each method's lowest state, which needn't be the real atom's.", "search": "The learned potentials PET-MAD-S v1.6.0 and PET-OMat-S v1.0.0 (with D3) relaxed 216 random, grown and altered starts, and any that split or came within 4.3 Å of its periodic image was dropped. r²SCAN+rVV10 at 450 eV on a 2×2 k-mesh shifted off Γ began to relax 13 of their low structures, and went on with 5, of which 3 had the full settings. A potential also chose some of the relaxations' steps, but every structure here ends on DFT's own forces (at most 0.06 eV/Å, or 0.08 in the other relaxed methods).", "definitions": "A cluster is heaped if an atom sits on top of others, or stands over 1.2 Å above one and clearly further from the slab, so an upright one counts. Any other is called flat, and can be tilted, puckered or even three-dimensional. Either may be a saddle. One under which a bond of the slab has parted counts apart, as reacted. Reactions, alloying and defects weren't searched for. But for their difference, the energies are of the lower of flat and heaped, and a positive binding is a gain.", "known_errors": "This method missed our own marks against measurements. In r²SCAN+rVV10, dimers' binding on metals had a median error of 47% (0.09 eV; always guessing the measured median gives 34%), too strong in 6 of 14, with the right sign in 10 of 11 changes over 0.1 eV. Lone atoms' binding, nearly all on metals, had a median error of 26% (0.53 eV; always guessing the measured median gives 15%), too strong in 21 of 26, with the right sign in 48 of 62 changes over 0.1 eV. Whether the flat cluster of six is the lower gave the observed wetting in 50 of 59 pairs, and wrongly said 'wets' in 9 and 'does not wet' in 0, while guessing that metals alone are wetted gets 50. No nitride, silica or passivated face was among these. A search of twice the effort from another seed, on 25 random pairs of this sort, ended over 0.1 eV lower for 8 of 129 structures and as much higher for 1 (by at most 1.2 eV, or 11% of that one's binding against free atoms). It found 6 forms that the first hadn't, and missed 3. With a denser mesh (and a metal one layer thicker) or a wider sheet, the binding per atom of 12 clusters of four against free atoms moved by at most 0.09 eV (2%). Heaped less flat moved by at most 0.11 eV (10% of its mean size), but for one case whose new search missed the lowest heap, by 2.0 eV.", "doubts": ["Some of these results are doubtful; see the notes after them."], "energies_eV": {"heaped less flat, for the whole cluster (positive if flat is lower)": {"r²SCAN+rVV10": 1.86, "RPBE": 1.42, "PBEsol": 1.7}, "binding per atom, against lone adatoms": {"r²SCAN+rVV10": 1.52, "RPBE": 1.28, "PBEsol": 1.49}, "binding of the last atom, against a lone adatom": {"r²SCAN+rVV10": 2.61, "RPBE": 2.1, "PBEsol": 2.49}, "energy per atom over the bulk metal": {"r²SCAN+rVV10": 1.87, "RPBE": 1.66, "PBEsol": 1.99}, "binding per atom, against free atoms": {"r²SCAN+rVV10": 5.71, "RPBE": 4.87, "PBEsol": 6.39}, "binding against two clusters, of 2 and 2 atoms": {"r²SCAN+rVV10": 2.65, "RPBE": 2.37, "PBEsol": 2.88}}, "agreement_on_the_sign": {"heaped less flat, for the whole cluster (positive if flat is lower)": "all 3 methods agree", "binding per atom, against lone adatoms": "all 3 methods agree"}, "structures_in_r²SCAN+rVV10": {"surface_cell_ang": [[10.07, 0.0], [5.04, 8.72]], "flat": {"shape": "planar", "raised_atoms": 0, "distances_between_neighbours_ang": [2.4, 2.4, 2.4, 2.41], "each_atom's_nearest_in_the_slab_ang": ["Cu 2.50, Cu 2.54, Cu 2.56", "Cu 2.49, Cu 2.54, Cu 2.57", "Cu 2.50, Cu 2.54, Cu 2.56", "Cu 2.49, Cu 2.54, Cu 2.57"], "heights_over_the_clean_slab's_highest_atom_but_H_ang": [2.01, 2.02, 2.01, 2.02], "largest_move_of_a_slab_atom_but_H_ang": 0.18, "bader_charge_e": -0.73, "atoms'_Hirshfeld_moments_muB": [0.9, 0.9, 0.9, 0.9], "moment_of_the_cell_muB": 4.0, "work_function_eV": 4.93, "binding_within_the_cluster_lifted_off_and_frozen_eV": 13.21, "binding_of_that_frozen_cluster_to_the_slab_eV": 9.64, "distance_to_its_periodic_image_ang": 6.9, "atoms_from_its_middle_ang": ["Ir -1.64 -0.44 0.00", "Ir 0.44 -1.64 0.00", "Ir -0.44 1.64 -0.01", "Ir 1.64 0.44 0.00"], "nearest_slab_atoms_ang": ["Cu -0.64 -1.13 -2.19", "Cu 0.66 1.12 -2.19", "Cu -0.64 3.29 -1.92", "Cu -3.17 -1.09 -1.92", "Cu 0.66 -3.29 -1.91", "Cu 3.18 1.08 -1.91", "Cu -1.93 1.12 -2.01", "Cu 1.95 -1.13 -2.01"]}, "heaped": {"shape": "three-dimensional", "raised_atoms": 1, "distances_between_neighbours_ang": [2.4, 2.4, 2.45, 2.45, 2.55], "each_atom's_nearest_in_the_slab_ang": ["Cu 3.40", "Cu 2.42, Cu 2.47, Cu 2.65", "Cu 2.50, Cu 2.51, Cu 2.51", "Cu 2.41, Cu 2.46, Cu 2.67"], "heights_over_the_clean_slab's_highest_atom_but_H_ang": [3.55, 1.94, 1.9, 1.93], "largest_move_of_a_slab_atom_but_H_ang": 0.26, "bader_charge_e": -0.6, "atoms'_Hirshfeld_moments_muB": [1.0, 0.6, 0.5, 0.6], "moment_of_the_cell_muB": 2.8, "work_function_eV": 4.79, "binding_within_the_cluster_lifted_off_and_frozen_eV": 12.16, "binding_of_that_frozen_cluster_to_the_slab_eV": 8.84, "distance_to_its_periodic_image_ang": 6.5, "atoms_from_its_middle_ang": ["Ir 0.52 0.31 1.22", "Ir 1.21 -1.33 -0.39", "Ir -1.15 -0.68 -0.43", "Ir -0.58 1.70 -0.40"], "nearest_slab_atoms_ang": ["Cu 0.04 2.95 -2.37", "Cu 2.59 -1.48 -2.37", "Cu -1.36 0.71 -2.51", "Cu -0.05 -1.57 -2.50", "Cu -2.58 -1.52 -2.29", "Cu 1.25 0.71 -2.07", "Cu -2.47 2.89 -2.17", "Cu 1.29 -3.62 -2.17"]}}, "lone_adatom": {"binding_against_the_free_atom_eV": {"r²SCAN+rVV10": 4.19, "RPBE": 3.59, "PBEsol": 4.9}, "in_r²SCAN+rVV10": {"each_atom's_nearest_in_the_slab_ang": ["Cu 2.33, Cu 2.33, Cu 2.56, Cu 2.63"], "heights_over_the_clean_slab's_highest_atom_but_H_ang": [1.73], "largest_move_of_a_slab_atom_but_H_ang": 0.22, "bader_charge_e": -0.43, "atoms'_Hirshfeld_moments_muB": [0.9], "moment_of_the_cell_muB": 1.3, "work_function_eV": 4.74}}, "free_atom's_unpaired_electrons": {"r²SCAN+rVV10": 3.0, "RPBE": 3.0, "PBEsol": 3.0}, "bulk_metal_cohesive_energy_eV": {"r²SCAN+rVV10": 7.58, "RPBE": 6.53, "PBEsol": 8.38}, "clean_slab_in_r²SCAN+rVV10": {"work_function_eV": 4.93}, "other_runs": "Those of the lone adatom, the clean slab and the other references are in this pair's record of two atoms, and each smaller cluster's in its own.", "notes_on_the_results": {"doubts": ["With 4 Ir a learned potential gave a lower structure that came too near its periodic image, such as an endless chain, so a larger cell may hold a lower and longer shape."]}, "run_times": ["search for a cluster's structures on the learned potential PET-MAD-S v1.6.0 (68 atoms): 463 s on 8 vCPUs (AMD EPYC).", "search for a cluster's structures on the learned potential PET-OMat-S v1.0.0 (68 atoms): 444 s on 8 vCPUs (AMD EPYC).", "r²SCAN+rVV10 points of a first look at a cluster (first steps chosen on PET-MAD-S v1.6.0, corrected to them), in the DFT code, 9 runs (68 atoms): 227 to 720 s each on 8 vCPUs (AMD EPYC).", "r²SCAN+rVV10 points of a first look at a cluster (first steps chosen on PET-OMat-S v1.0.0, corrected to them), in the DFT code, 4 runs (68 atoms): 252 to 343 s each on 8 vCPUs (AMD EPYC, Intel Xeon).", "r²SCAN+rVV10 points that relax a cluster (first steps chosen on PET-MAD-S v1.6.0, corrected to them), in the DFT code, 2 runs (68 atoms): 353 to 426 s each on 8 vCPUs (AMD EPYC).", "r²SCAN+rVV10 points that relax a cluster, with the search for lower states (first steps chosen on PET-MAD-S v1.6.0, corrected to them), in the DFT code, 3 runs (68 atoms): 1,241 to 3,866 s each on 16 vCPUs (AMD EPYC, Intel Xeon).", "RPBE points that relax a cluster, with the search for lower states (first steps chosen on PET-MAD-S v1.6.0, corrected to them), in the DFT code, 2 runs (68 atoms): 623 to 1,166 s each on 16 vCPUs (AMD EPYC, Intel Xeon).", "PBEsol points that relax a cluster, with the search for lower states (first steps chosen on PET-MAD-S v1.6.0, corrected to them), in the DFT code, 2 runs (68 atoms): 295 to 366 s each on 16 vCPUs (AMD EPYC, Intel Xeon).", "r²SCAN+rVV10 single points of a cluster lifted off its slab, with the search for lower states, in the DFT code, 2 runs (4 atoms): 356 to 831 s each on 8 vCPUs (Intel Xeon)."]}